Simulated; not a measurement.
{"property": "binding of a point defect to a dislocation", "host": "Nb", "host_structure": "bcc", "dislocation": "1/2⟨111⟩ edge dislocation", "burgers_vector": "1/2⟨111⟩, 2.83 Å long", "line": "⟨112⟩", "glide_plane": "{110}", "defect": "Re in place of Nb", "series": ["Substitutes for Nb, and its vacancy, at the 1/2⟨111⟩ edge dislocation in Nb, by defect", "Re in place of Nb at the dislocations of Nb, by dislocation", "Substitutional Re at the 1/2⟨111⟩ edge dislocation in bcc elements, by host"], "definition": "The defect's energy in the perfect crystal less that at its best place found at the core, each over the same cell without it, so that a positive value means attraction. The defect is defined by the atoms added and removed, and may take any shape.", "cell": "A periodic cell of 414 atoms, 8.0 Å long along the line, has two straight dislocations of opposite sign. Each lies 20 Å from the nearest other, and the cell was strained to cancel its mean normal stresses across the line, which leaves shear stresses of up to 0.2 GPa. One dislocation takes the defect.", "method": "Plane-wave PAW DFT in our DFT code, at 0 K, with no vibrations or spin–orbit coupling. Every run has a cutoff of 330 eV (the middle of its fade, and below the program's default for many elements) and Gaussian smearing of 0.25 eV. PBEsol relaxed the structures, at its own lattice. The values in r²SCAN and RPBE are single points on those, scaled to each one's own volume. Each supercell's energy follows our DFT code's search for lower electronic states, magnetic ones included. The reference is a perfect supercell of 216 atoms with the same length along the line. Forces are under 0.02 eV/Å, with the atoms over 11 Å across the line from the defect held, on a 1×1×2 k-mesh that is shifted by a quarter step. Half-shifted meshes of 2×2×8 and 3×3×8 in the two cells, run from the same moments with no new search, change PBEsol's binding by +0.00 eV, which is added to each method's value. They also decide between places within 0.08 eV.", "search": "At the core the learned potential PET-MAD made 47 relaxations, from unlike sites and from random leaps. DFT relaxed 5 structures: the lowest of those and some sites picked for their strain or bonding. The perfect crystal was searched likewise, with 1 in DFT.", "known_errors": "This kind of calculation narrowly missed its check against measurements. r²SCAN gave 9 of 13 bindings within a factor of 1.5 (median error 18%), while H in Al, N in Fe, O in Ta and Ag in Al were 36 to 70% too weak. Differences between like cases had 13 of 16 signs right, but a median error of 53%, where 50% was allowed. That covers only the hosts Al, Fe, Ni, Cu, Ag, Ta and W. In a test with embedded-atom potentials, this cell bound a vacancy 8% more strongly in W and 2% more strongly in Fe than a cell over twice as wide. In 5 DFT repeats, a line at least half as long again changed the binding by 0.015 eV (3%) on average. In 11 random cases, a search twice as wide and from another seed changed none by over 0.03 eV (3%). On nine bindings in Al, Cu, Mo and W, eight of them in smaller cells, r²SCAN in VASP differed by 0.012 eV (2%) on average, and by at most 0.035 eV (9%). On 27 in Al, Nb and Ta it differed by 0.029 eV (4%) on average, and most for Fe, whose moments differed too: by 0.12 eV (14%) in Ta, and by 0.23 eV in Nb, where our DFT code found no binding. In 58 tests of r²SCAN, PBEsol and RPBE on small cells, these settings gave forces within 0.5% of those at 600 eV with the default cores.", "doubts": ["Some of these results are doubtful; see the notes after them."], "binding_energy_eV": {"PBEsol": -0.08, "r²SCAN": -0.1, "RPBE": -0.06}, "agreement": "All find repulsion. They span 0.04 eV, or 50% of their mean size.", "by_place": {"about": "PBEsol's binding at each unlike place that it relaxed, on the relaxations' mesh, plus the finer meshes' change of the best place's binding. So the other rows can be 0.1 eV off.", "columns": ["x from the core's middle (Å)", "y", "the clean site's volume (% over the crystal's)", "nearest atoms", "binding (eV)"], "rows": [[0.7, -0.8, -3.5, "10 Nb at 2.51–3.12 Å", -0.08], [13.4, 0.0, 0.1, "14 Nb at 2.77–3.28 Å", -0.02, "between the dislocations"], [-1.0, -0.8, -3.5, "9 Nb at 2.51–3.04 Å", -0.09], [-1.8, -0.7, -3.3, "10 Nb at 2.52–3.14 Å", -0.09], [0.6, 1.9, 12.2, "10 Nb at 2.64–3.26 Å", -0.76]]}, "structures_in_PBEsol": {"about": "Of the main states. Atoms are given in Å from the guest, with z along the line, and at the core y normal to {110}. The crystal's nearest neighbours are 2.83 Å apart. A Löwdin charge depends on its basis, and suits only a comparison of the two places.", "clean_core": {"atoms_unlike_the_crystal's_by_common_neighbour_analysis_in_8.02_ang_of_line": {"other": 13}}, "at_the_core": {"ang_from_the_core's_middle": 1.1, "side": "the extra half-plane's (compressed)", "clean_site's_Voronoi_volume_percent_over_the_crystal's": -3.5, "nearest_atoms": "10 Nb at 2.51–3.12 Å", "ang_off_its_site": 0.11, "host_atoms_that_moved_over_0.3_bonds": 0, "Lowdin_charge_e": 0.16, "moment_added_to_the_cell_muB": 0.0, "atoms": ["Re 0.00 0.00 0.00", "Nb -2.50 0.18 -0.14", "Nb 2.50 0.32 0.01", "Nb -0.85 -2.26 1.27", "Nb 0.95 -2.22 -1.38", "Nb -0.25 2.48 -1.28", "Nb 0.85 0.11 2.68", "Nb -0.84 0.07 -2.71", "Nb 0.72 2.54 1.36", "Nb -1.68 0.15 2.53", "Nb 1.70 0.21 -2.61", "Nb 1.86 -2.20 1.28", "Nb -1.77 -2.27 -1.38", "Nb -2.56 2.64 1.26", "Nb 2.88 2.74 -1.33"]}, "in_the_perfect_crystal": {"nearest_atoms": "14 Nb at 2.78–3.27 Å", "ang_off_its_site": 0.0, "host_atoms_that_moved_over_0.3_bonds": 0, "Lowdin_charge_e": 0.16, "moment_added_to_the_cell_muB": 0.0, "atoms": ["Re 0.00 0.00 0.00", "Nb 0.93 -2.27 -1.31", "Nb -0.93 2.27 1.31", "Nb -2.78 0.00 0.00", "Nb 2.78 0.00 0.01", "Nb -0.93 -2.27 1.31", "Nb 0.93 2.27 -1.31", "Nb 0.92 0.00 2.64", "Nb -0.92 0.00 -2.64", "Nb -1.88 2.31 -1.34", "Nb -1.88 -2.31 -1.34", "Nb 1.89 2.31 1.34", "Nb -1.89 0.00 2.67", "Nb 1.88 -2.31 1.34", "Nb 1.89 0.00 -2.67"]}}, "notes_on_the_results": {"doubts": ["The defect is hardly bound or is repelled, so the value is only that of the best place tried, 1 Å from the core's middle, and would tend to zero farther out."]}, "run_times": ["PBEsol relaxation of the host alone in the dipole's cell, with a search for lower electronic states, in our DFT code (414 atoms): 116 s on one H200.", "a search of a defect's sites and shapes, with the learned potential PET-MAD, 2 runs (216 to 414 atoms): 93 to 96 s each on 16 vCPUs (AMD EPYC).", "PBEsol relaxation of the defect in the dipole's cell, with a search for lower electronic states, in our DFT code, 5 runs (414 atoms): 84 to 90 s each on one H100.", "PBEsol single point of the host alone in the dipole's cell, on a finer mesh, in our DFT code (414 atoms): 38 s on one H200.", "PBEsol single point of the defect in the dipole's cell, on a finer mesh, in our DFT code, 3 runs (414 atoms): 34 to 35 s each on one H100.", "r²SCAN single point of the defect in the dipole's cell, with a search for lower electronic states, in our DFT code (414 atoms): 127 s on one H100.", "r²SCAN single point of the host alone in the dipole's cell, with a search for lower electronic states, in our DFT code (414 atoms): 129 s on one H200.", "RPBE single point of the defect in the dipole's cell, with a search for lower electronic states, in our DFT code (414 atoms): 71 s on one H100.", "RPBE single point of the host alone in the dipole's cell, with a search for lower electronic states, in our DFT code (414 atoms): 71 s on one H200.", "PBEsol relaxation of the host alone in the perfect supercell, with a search for lower electronic states, in our DFT code (216 atoms): 700 s on 16 vCPUs (AMD EPYC).", "PBEsol relaxation of the defect in the perfect supercell, with a search for lower electronic states, in our DFT code (216 atoms): 29 s on one H100.", "PBEsol single point of the host alone in the perfect supercell, on a finer mesh, in our DFT code (216 atoms): 21 s on one H100.", "PBEsol single point of the defect in the perfect supercell, on a finer mesh, in our DFT code (216 atoms): 20 s on one H100.", "r²SCAN single point of the defect in the perfect supercell, with a search for lower electronic states, in our DFT code (216 atoms): 41 s on one H100.", "r²SCAN single point of the host alone in the perfect supercell, with a search for lower electronic states, in our DFT code (216 atoms): 1,502 s on 16 vCPUs (AMD EPYC).", "RPBE single point of the defect in the perfect supercell, with a search for lower electronic states, in our DFT code (216 atoms): 26 s on one H100.", "RPBE single point of the host alone in the perfect supercell, with a search for lower electronic states, in our DFT code (216 atoms): 779 s on 16 vCPUs (AMD EPYC)."]}